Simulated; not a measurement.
{"material": "P-6m2 InSe(0001) on Fd-3m Ge(111)", "family": "junctions of semiconductors and insulators", "design": {"substrate": "Ge", "film": "InSe P-6m2", "fit": 1}, "method": "One abrupt interface between two stoichiometric slabs in vacuum, at 0 K, with the film strained to the substrate. Indices are on the axes of each space group's standard setting. Each crystal was relaxed beforehand in r²SCAN+rVV10 in VASP. The learned potential PET-MAD ranked its faces and endings, and with D3 chose the arrangement, and but for magnetic metals and some other magnets set the film's thinning and inner displacements and each slab's far face, which DFT holds as they are. r²SCAN+rVV10 in our DFT code (PAW, 480 eV, dipole correction) relaxed up to 6 Å on each side of the interface, and the same atoms of each slab alone, for up to three pairs of endings. The values are those of the pair with the highest work of separation less the cost of its two cuts, which is the potential's less what the bare slabs gain in DFT. A bare slab of diamond, Si, Ge or SiC is then run again, as a single point, from parallel spins on its atoms that lack a fourth neighbour. If that lowers it by over 0.02 J/m², the joined cell is run from the same start. A cell that spin lowers by over 0.005 J/m², and leaves with a force of over 0.3 eV/Å, is relaxed again with it, and each cell's lowest state counts. That is done for the first pair of endings, and for any other that trails it by less than the first's bare slabs gain plus 0.15 J/m², and their ranking then counts each joined cell's gain too. Band edges are those of the unstrained bulk crystals in HSE06, plus any spin–orbit shift, lined up by the atoms' potentials in each slab's middle, and followed to the interface along any field there. The spin–orbit shifts of Ge and InSe are from r²SCAN in VASP. For InSe, VASP's first run ended with a residual of over 0.02 in its density, so the shifts are a second's, which left the kinetic energy's density unmixed.", "check_against_measurements": {"summary": "The valence offsets were compared with published measurements on 103 pairs, whatever face was measured, and the conduction offsets on 40, many of them derived from measured gaps. They were 0.91 and 0.93 eV off (root mean square). Half of the valence offsets were within 0.38 eV, but 19 missed by over 1 eV, and the worst by 3.9 eV. Sorted afterwards, those with a face that is said to be made neutral by a partly filled plane, or with a warning of a field, did no better than predicting no change, and those with a gap of over 6 eV were about 1.2 eV off. The work and the dipole are unchecked. About a fifth of the library was added after this comparison: most of its magnets, ordered alloys and semimetals, every crystal of over 24 atoms, and those with Pr, Nd or a noble gas.", "properties": {"valence offset": {"bar": "missed, with a mean error in a change of 0.92 eV, against a bar of 0.35 and 1.76 for predicting no change", "least_change_taken_as_resolved": "0.95 eV"}, "conduction offset": {"bar": "missed, with a mean error in a change of 0.70 eV, against a bar of 0.35 and 1.42 for predicting no change", "least_change_taken_as_resolved": "0.95 eV"}}}, "known_limit": "Our DFT code often warns that a k-mesh, which is shifted off Γ, lacks the crystal's symmetry. For 107 bulk crystals with that warning, the HSE06 gaps were within 0.1 eV of VASP's. Its effect on the slabs is untested.", "warnings": ["Nothing tests how far the two crystals would react in time, or whether this interface could be grown. Other faces, endings or oxygen contents can give very different values."], "caution": "Some of these results are doubtful; see the notes after them.", "substrate": {"formula": "Ge", "space_group": "Fd-3m", "lattice_lengths_A": [5.658, 5.658, 5.658], "face": "(111)", "cells_in_the_ending": 1, "outer_planes_before_relaxing": "Ge, Ge at 0.8 Å", "hse06_gap_eV": 0.67, "r2scan_rvv10_gap_without_spin_orbit_coupling_eV": 0.44, "spin_orbit_coupling_included": true, "bare_ionisation_energy_eV": 4.6, "bare_electron_affinity_eV": 3.93}, "film": {"formula": "InSe", "space_group": "P-6m2", "lattice_lengths_A": [4.026, 4.026, 16.891], "face": "(0001)", "cells_in_the_ending": 1, "outer_planes_before_relaxing": "Se, In at 1.3 Å", "on_the_relaxed_bare_face": "each element's outermost atom lies at a depth of 0.0 Å for Se and 1.3 Å for In", "note": "The lattice lengths are the unstrained crystal's, and the bare levels the strained film's.", "hse06_gap_eV": 1.11, "r2scan_rvv10_gap_without_spin_orbit_coupling_eV": 0.79, "spin_orbit_coupling_included": true, "bare_ionisation_energy_eV": 5.66, "bare_electron_affinity_eV": 4.55}, "fit": "1 cell of InSe(0001) on 1 of Ge(111), with [2-1-10] along [10-1], in 13.9 Å² and 31 atoms; the film is strained by −0.6% and −0.6% in the plane and +0.6% along its normal", "values": {"valence_offset_eV": null, "conduction_offset_eV": null, "work_of_separation_J_per_m2": null, "shortest_distance_across_A": null, "interface_dipole_eV": null, "alignment": null}, "standard_errors": {}, "definitions": {"valence_offset_eV": "The film's valence edge less the substrate's.", "conduction_offset_eV": "The film's conduction edge less the substrate's.", "work_of_separation_J_per_m2": "The energy to part the interface into two relaxed slabs, with the film still strained.", "shortest_distance_across_A": "The shortest distance between an atom of the substrate and one of the film.", "interface_dipole_eV": "How far joining raises the film's levels against the substrate's, from where a common vacuum level puts them."}, "search": ["Ge ends, before relaxing and in one cell of its face, in Ge, Ge at 0.8 Å", "InSe ends, before relaxing and in one cell of its face, in Se, In at 1.3 Å", "the far face of Ge, away from the interface, is capped with hydrogen, which the count of atoms includes"], "other_endings": [], "bonding": null, "structure": {"cell_A": [[4.001, 0.0, 0.0], [-2.0, 3.465, 0.0], [0.0, 0.0, 69.12]], "symbols": "Ge Ge Ge Ge Ge Ge Ge Ge Ge Ge Ge Ge Ge Ge H Se In In Se Se In In Se Se In In Se Se In In Se", "substrate_atoms": 15, "positions_from_the_learned_potential_A": [[2.01, 1.16, 8.41], [0.01, 2.31, 9.19], [0.01, 2.31, 11.63], [0.01, 0.0, 12.46], [0.0, 0.0, 14.91], [2.0, 1.15, 15.72], [2.0, 1.15, 18.17], [0.0, 2.31, 18.99], [0.0, 2.31, 21.44], [0.0, 0.0, 22.26], [2.0, 3.46, 24.71], [1.99, 1.15, 25.54], [1.98, 1.16, 28.0], [-0.02, 2.31, 28.86], [2.01, 1.16, 6.87], [1.98, 1.19, 62.25], [-0.02, 2.34, 60.97], [-0.02, 2.33, 58.18], [1.98, 1.18, 56.89], [3.98, 0.01, 53.75], [1.98, 1.17, 52.47], [1.98, 1.18, 49.68], [3.98, 0.03, 48.4], [1.98, 1.17, 45.25], [-0.02, 2.32, 43.97], [-0.02, 2.33, 41.18], [1.98, 1.18, 39.9], [3.98, 0.01, 36.76], [1.98, 1.17, 35.48], [2.0, 1.16, 32.68], [4.0, 0.0, 31.39]], "relaxed_positions_A": [[2.01, 1.16, 8.41], [0.01, 2.31, 9.19], [0.01, 2.31, 11.63], [0.01, 0.0, 12.46], [0.0, 0.0, 14.91], [2.0, 1.15, 15.72], [2.0, 1.15, 18.17], [0.0, 2.31, 18.99], [0.0, 2.31, 21.44], [0.0, 0.0, 22.26], [2.01, 3.46, 24.72], [2.01, 1.15, 25.53], [1.99, 1.16, 28.0], [-0.02, 2.31, 28.78], [2.01, 1.16, 6.87], [1.97, 1.19, 62.2], [-0.04, 2.35, 60.92], [-0.03, 2.34, 58.12], [1.97, 1.18, 56.84], [3.97, 0.02, 53.7], [1.97, 1.17, 52.41], [1.97, 1.18, 49.63], [3.97, 0.03, 48.34], [1.97, 1.17, 45.2], [-0.03, 2.33, 43.92], [-0.03, 2.34, 41.13], [1.97, 1.18, 39.85], [3.97, 0.02, 36.71], [1.97, 1.17, 35.43], [1.96, 1.18, 32.63], [3.96, 0.02, 31.32]], "largest_force_eV_per_A": 0.008}, "spins_of_the_dangling_bonds": ["from a start with parallel spins, and in our DFT code's spheres, the one atom with a dangling bond on Ge's joining face keeps 0.21 µB when it's bare, and next to none in the joined cell", "spin on the dangling bonds of its joining face lowers Ge's bare slab by 0.11 J/m²", "starting the dangling bonds with spin lowers the joined cell by next to nothing"], "notes_on_the_results": {"warnings": ["Alone, the slab of Ge has states deep in its gap, as a face that isn't fully reconstructed does. Its bare levels, the dipole and the work may therefore be far from a real surface's, and so may the line-up where the crystals hardly bond.", "The dangling bonds' spins were started only in the collinear ways that the method names, on structures that were found without them. r²SCAN often favours magnetism too much, and the real face may have none."], "why_null": "Values of valence_offset_eV, conduction_offset_eV, work_of_separation_J_per_m2, shortest_distance_across_A, interface_dipole_eV, alignment and bonding that aren't known to be sound are left out."}, "run_times": ["structure search with the learned potential PET-MAD and D3 (31 atoms): 69 s on 16 vCPUs (AMD EPYC).", "r²SCAN+rVV10 potentials and edges of a bulk crystal in our DFT code, 2 runs (2 to 8 atoms): 3 to 7 s each on 16 vCPUs (AMD EPYC).", "HSE06 band edges of a bulk crystal in our DFT code, 2 runs (2 to 8 atoms): 4 to 10 s each on 16 vCPUs (AMD EPYC).", "r²SCAN+rVV10 relaxation of a slab in our DFT code, 3 runs (15 to 31 atoms): 26 to 117 s each on 16 vCPUs (AMD EPYC, Intel Xeon).", "r²SCAN+rVV10 single point of a slab in our DFT code, 3 runs (15 to 31 atoms): 15 to 43 s each on 16 vCPUs (AMD EPYC, Intel Xeon).", "r²SCAN+rVV10 single point of a slab, from further starts of its spins, in our DFT code, 2 runs (15 to 31 atoms): 22 to 59 s each on 16 vCPUs (AMD EPYC).", "HSE06 band edges of Ge, at listed points and over the zone, in our DFT code (2 atoms): 8 s on 16 vCPUs (AMD EPYC).", "HSE06 band edges of InSe, at listed points and over the zone, in our DFT code (8 atoms): 28 s on 16 vCPUs (Intel Xeon)."]}